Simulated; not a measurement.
{"property": "migration barrier, by several methods", "host": "AlAs", "host_structure": "zinc-blende", "defect": "interstitial C", "charge": 0, "unpaired_electrons": 2, "definition": "The highest point of the lowest path that was found on which the guest can travel without end in at least one direction, counted from the defect's lowest form (a form is a relaxed local minimum), at a fixed charge and spin. As for diffusion in equilibrium, the path needn't pass through that form, though a guest that starts there has to get out of it first. The guest may take a host atom's site while that atom stays beside it (within 3.3 Å for the lowest form, unless the path has a lower one, and about 4.7 Å on the way, or 0.3 Å more in the larger cell). It leaves out the energy to form the defect, and any trapping at others. That path is r²SCAN's, for travel in all three dimensions. A rough first look in r²SCAN tried the charges +4, +2, 0 and −2, and set aside +4, for which it had no lowest form that held its carriers. This one was taken as the lowest of the rest over part of the gap. It needn't be the stable one at a given Fermi level.", "in_every_method": "The structures are r²SCAN's, in fixed supercells on the host's r²SCAN lattice, and the other methods' values are at those. A method shares the doubts of those that it builds on. There is no zero-point, thermal or spin–orbit term, and the two functionals have no added dispersion term. The number of unpaired electrons is held.", "check_against_measurements": "The measured barriers were of guests and vacancies, mostly in silicon, all under 2.1 eV, and none of a halogen. RPA+ and CCSD(T) came no nearer than r²SCAN. The search can miss a lower form or path, which no later method would mend, and a measured barrier can include trapping or be along a harder direction.", "methods": [{"method": "r²SCAN", "program": "dft", "how": "Plane-wave PAW DFT, on the host's r²SCAN lattice, with the supercell fixed and all atoms free. Forms were relaxed from many starts and joined by climbing-image elastic bands, in r²SCAN at 420 eV, in 64 sites with 2×2×2 k-points. The search then went on from its low forms and hops in 216 sites with one mean-value k-point. In all it took 286 relaxations and 207 bands in r²SCAN. r²SCAN's barrier is from single points on the deciding structures, at 520 eV with 2×2×2 k-points. Those runs were made earlier, and aren't among the times below.", "known_error": "It missed 20 measured barriers in covalent semiconductors by 0.11 eV on average (at worst 0.75 too low).", "doubts": ["Some of these results are doubtful; see the notes after them."], "barrier_eV": 1.47, "notes_on_the_results": {"doubts": ["The search reached its limit of time before it had tried every likely hop, so a lower path is likelier than usual.", "If the spin changes on the way, to 0 unpaired electrons, the barrier in r²SCAN could be as low as 0.93 eV. The crossing between the spins wasn't calculated.", "If the spin changes on the way, to 0 unpaired electrons, the barrier in HSE06 could be as low as 0.80 eV. The crossing between the spins wasn't calculated. That was in the earlier runs, in which HSE06 also relaxed the structures."]}}, {"method": "HSE06", "program": "dft", "how": "r²SCAN's value, plus the change from r²SCAN to HSE06 in self-consistent single points, in 64 sites at 520 eV with 2×2×2 k-points.", "known_error": "It missed 20 measured barriers in covalent semiconductors by 0.14 eV on average (at worst 0.76 too low).", "barrier_eV": 1.57}, {"method": "RPA+ on r²SCAN's orbitals", "program": "dft", "how": "r²SCAN's value, plus the change from r²SCAN to exact exchange with random-phase correlation and a local short-range correction, evaluated once on r²SCAN's orbitals. That is for the whole cell of 64 sites at 500 eV, without the cores' correlation, at the one k-point (½, ½, 0).", "known_error": "It missed 19 measured barriers in covalent semiconductors by 0.11 eV on average (at worst 0.78 too low). Another k-point moved its change by up to 0.24 eV in a test with a small gap, and by 0.03 or less in four others.", "barrier_eV": 1.49, "each_run_with_its_scf": ["24.4 minutes on 32 vCPUs, with 24 GiB", "20.6 minutes on 32 vCPUs, with 24 GiB"]}, {"method": "RPA+ on HSE06's orbitals", "program": "dft", "how": "HSE06's value, plus the change from HSE06 to exact exchange with random-phase correlation and a local short-range correction, evaluated once on HSE06's orbitals. That is for the whole cell of 64 sites at 500 eV, without the cores' correlation, at the one k-point (½, ½, 0).", "known_error": "It missed 20 measured barriers in covalent semiconductors by 0.11 eV on average (at worst 0.77 too low). Other k-points moved its change by up to 0.05 eV in five hops in Si and Ge.", "barrier_eV": 1.48, "each_run_with_its_scf": ["27.8 minutes on 32 vCPUs, with 35 GiB", "35.6 minutes on 32 vCPUs, with 35 GiB"]}, {"method": "CCSD(T) embedded in RPA+", "program": "dft", "how": "The value in RPA+ on HSE06's orbitals, plus the change when coupled cluster with singles, doubles and perturbative triples replaces it for 40 electrons on and around 1 C, 2 As and 3 Al, in the same cell and at the same k-point. It keeps about 8 to 11 virtual natural orbitals for each occupied one, with an MP2 correction for more. The rest of the crystal stays in RPA+.", "known_error": "It missed 20 measured barriers in covalent semiconductors by 0.11 eV on average (at worst 0.73 too low). A larger region or more virtual orbitals moved it by up to 0.03 eV in five simple closed-shell hops.", "barrier_eV": 1.48, "each_run_with_its_scf_and_rpa": ["78.3 minutes on 60 vCPUs, with 52 GiB", "69.4 minutes on 60 vCPUs, with 52 GiB"]}], "warnings_in_those_runs": {"correlation_precision": "With these settings, the correlated method runs partly below double precision."}, "structures": {"about": "r²SCAN's places in the smaller cell, in Å, of the atoms near the change, at the minimum and then at the saddle, where like atoms are paired by nearness. The saddle needn't lie beside the minimum, so the arrows needn't show a single hop, and an atom's periodic image may be nearer to the guest than the place that is shown. A star marks CCSD(T)'s region.", "unit_cell_ang": [[5.678, 0.0, 0.0], [0.0, 5.678, 0.0], [0.0, 0.0, 5.678]], "supercell_ang": [[0.0, -11.356, 0.0], [-11.356, 0.0, 0.0], [0.0, 0.0, -11.356]], "atoms": ["C* 0.00 0.00 0.00 → -0.70 -0.24 -1.03", "As* 0.00 0.00 1.85 → -0.02 0.00 1.20", "Al* -1.32 1.32 -0.54 → -1.40 1.51 -0.33", "Al* 1.32 -1.32 -0.54 → 1.24 -1.37 -0.47", "Al* -1.45 -1.45 -3.19 → -1.26 -1.37 -2.97", "As* -2.90 -0.03 -1.81 → -2.93 0.00 -1.72", "As -0.03 -2.90 -1.81 → 0.03 -3.06 -1.77"]}, "run_times": ["r²SCAN single point, in the DFT code, 2 runs (65 atoms): 43 to 45 s each on 16 vCPUs (AMD EPYC).", "HSE06 single point, in the DFT code, 2 runs (65 atoms): 223 to 324 s each on 16 vCPUs (AMD EPYC).", "RPA+ single point on r²SCAN's orbitals, in the DFT code, 2 runs (65 atoms): 1,234 to 1,466 s each on 32 vCPUs (AMD EPYC).", "RPA+ single point on HSE06's orbitals, in the DFT code, 2 runs (65 atoms): 1,670 to 2,141 s each on 32 vCPUs (AMD EPYC).", "CCSD(T) within RPA+ single point on HSE06's orbitals, in the DFT code, with no result, 2 runs (65 atoms): 2,437 to 2,630 s each on 32 vCPUs (AMD EPYC).", "CCSD(T) within RPA+ single point on HSE06's orbitals, in the DFT code, 2 runs (65 atoms): 4,166 to 4,702 s each on 60 vCPUs (Intel Xeon)."]}